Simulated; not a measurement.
{"series": "Paramagnetic pairs with Y on a site of Zr in Hf₀.₅Zr₀.₅O₂ in hafnia's polar orthorhombic form, with Hf and Zr in alternate (001) planes, at the charge +2", "what_changes": "its partner (a small v is a vacancy)", "about": "These values are gathered from the members' own records, and the series may have further members that aren't given here. A pair of members is compared in the methods that have both. The methods disagree on it if two put it in opposite orders, each by more than any stated margin, and it's otherwise too close to tell if one is within that margin. Signs are counted likewise. A percentage is null where the mean size is within the margin. Agreement between methods doesn't show that they're right.", "quantities": [{"quantity": "the principal hyperfine coupling of ¹⁷⁷Hf, for the shell and along the axis where it's largest in HSE06, in MHz", "methods_and_checks": ["These are calculated by DFT in VASP, in HSE06, a dielectric-dependent PBE0, r²SCAN and PBEsol, all at HSE06's static structure, with no spin–orbit coupling. Even in the hybrids, a small isotropic part can be off by tens of per cent or more for that reason, as each record's tests on radicals show. Each cell has one k-point. For the same spin density a coupling goes as 1/S. Against measured couplings, HSE06's median error in size was 7% for nuclei other than transition-metal guests' own, which passed our check, and 39% for those, which missed it: d³ and d⁵ ions were too small, and the d⁷ and d⁸ ions of Co, Ni and Cu too large."], "members": [{"member": "C_O, S = 1/2", "note": "on site 4 of O's 4 kinds (2 Hf and 2 Zr at a mean 2.19 Å in the crystal); a small coupling of Zr is rough", "HSE06": 65.9, "DD-PBE0": 65.2, "r²SCAN": 60.9}, {"member": "v_O, S = 1/2", "note": "on site 1 of O's 4 kinds (1 Hf and 2 Zr at a mean 2.11 Å in the crystal); a small coupling of Zr is rough", "HSE06": -24.1, "DD-PBE0": -22.9, "r²SCAN": -22.5, "PBEsol": -18.2}]}, {"quantity": "the principal hyperfine coupling of ¹⁷O, for the shell and along the axis where it's largest in HSE06, in MHz", "methods_and_checks": ["These are calculated by DFT in VASP, in HSE06, a dielectric-dependent PBE0, r²SCAN and PBEsol, all at HSE06's static structure, with no spin–orbit coupling. Even in the hybrids, a small isotropic part can be off by tens of per cent or more for that reason, as each record's tests on radicals show. Each cell has one k-point. For the same spin density a coupling goes as 1/S. Against measured couplings, HSE06's median error in size was 7% for nuclei other than transition-metal guests' own, which passed our check, and 39% for those, which missed it: d³ and d⁵ ions were too small, and the d⁷ and d⁸ ions of Co, Ni and Cu too large."], "members": [{"member": "C_O, S = 1/2", "note": "on site 4 of O's 4 kinds (2 Hf and 2 Zr at a mean 2.19 Å in the crystal); a small coupling of Zr is rough", "HSE06": -42.2, "DD-PBE0": -41.1, "r²SCAN": -48.6, "PBEsol": -33.9}, {"member": "v_O, S = 1/2", "note": "on site 1 of O's 4 kinds (1 Hf and 2 Zr at a mean 2.11 Å in the crystal); a small coupling of Zr is rough", "HSE06": -237.0, "DD-PBE0": -226.0, "r²SCAN": -243.0, "PBEsol": -170.0}], "agreement": {"margin": 1.0, "all methods": {"on_each_member's_sign": {"agree": 2, "disagree": 0}, "on_each_pair's_order": {"agree": 1, "disagree": 0}}, "DD-PBE0 against HSE06": {"on_each_member's_sign": {"agree": 2, "disagree": 0}, "on_each_pair's_order": {"agree": 1, "disagree": 0}, "mean_difference": 6.05, "mean_absolute_difference_as_percent_of_the_mean_size": 4.3, "mean_absolute_difference_in_changes_between_members_as_percent_of_their_mean_size": 5.1}, "r²SCAN against HSE06": {"on_each_member's_sign": {"agree": 2, "disagree": 0}, "on_each_pair's_order": {"agree": 1, "disagree": 0}, "mean_difference": -6.2, "mean_absolute_difference_as_percent_of_the_mean_size": 4.4, "mean_absolute_difference_in_changes_between_members_as_percent_of_their_mean_size": 0.2}, "PBEsol against HSE06": {"on_each_member's_sign": {"agree": 2, "disagree": 0}, "on_each_pair's_order": {"agree": 1, "disagree": 0}, "mean_difference": 37.7, "mean_absolute_difference_as_percent_of_the_mean_size": 27.0, "mean_absolute_difference_in_changes_between_members_as_percent_of_their_mean_size": 30.1}}}, {"quantity": "the principal hyperfine coupling of ⁹¹Zr, for the shell and along the axis where it's largest in HSE06, in MHz", "methods_and_checks": ["These are calculated by DFT in VASP, in HSE06, a dielectric-dependent PBE0, r²SCAN and PBEsol, all at HSE06's static structure, with no spin–orbit coupling. Even in the hybrids, a small isotropic part can be off by tens of per cent or more for that reason, as each record's tests on radicals show. Each cell has one k-point. For the same spin density a coupling goes as 1/S. Against measured couplings, HSE06's median error in size was 7% for nuclei other than transition-metal guests' own, which passed our check, and 39% for those, which missed it: d³ and d⁵ ions were too small, and the d⁷ and d⁸ ions of Co, Ni and Cu too large."], "members": [{"member": "C_O, S = 1/2", "note": "on site 4 of O's 4 kinds (2 Hf and 2 Zr at a mean 2.19 Å in the crystal); a small coupling of Zr is rough", "HSE06": -9.9}, {"member": "v_O, S = 1/2", "note": "on site 1 of O's 4 kinds (1 Hf and 2 Zr at a mean 2.11 Å in the crystal); a small coupling of Zr is rough", "HSE06": 4.23, "DD-PBE0": 3.93, "r²SCAN": 3.69, "PBEsol": 3.25}]}]}